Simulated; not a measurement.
{"material": "amorphous Si₈₆Al₁₄ oxide", "family": "silicate, aluminate and oxynitride glasses", "design": {"Al": 14, "Mg": 0, "Sr": 0, "La": 0, "Y": 0, "Sc": 0, "Ta": 0, "Ti": 0, "nitrogen": 0}, "nominal_atomic_percent": {"Si": 29.35, "Al": 4.78, "O": 65.87}, "method": "One small cell of this glass, which a learned potential quenched from the melt. r²SCAN in the DFT code relaxed the atoms without spin, in a cell whose volume the potential had set, and HSE06 was run on the result. A gap lies between a cell's highest filled and lowest empty levels at Γ, so tail and defect states count. The formation energy is from the elements' crystals and O₂ and N₂ molecules, with no correction. The quench is many orders of magnitude faster than any real melt's, and the glass has no hydrogen or pores, so a deposited film may be denser or lighter. This composition may crystallise or unmix when it is really melted.", "check_against_measurements": "None of these values has been checked against measurements.", "atoms_in_the_cell": {"Al": 4, "O": 52, "Si": 23}, "shows_crystalline_order": false, "formation_energy_ev_per_atom": -2.917, "r2scan_gap_ev": 5.418, "hse06_gap_ev": 6.527, "relaxation": {"converged": true, "steps": 8, "energy_change_ev": -0.09, "largest_force_left_ev_per_angstrom": 0.037}, "structure_from_the_learned_potential": {"cubic_cell_side_angstrom": 10.565, "positions_angstrom": {"Al": [[4.239, 1.892, 6.091], [2.422, 4.375, 5.821], [2.246, 7.557, 6.941], [8.568, 8.331, 2.522]], "O": [[3.287, 1.06, 7.28], [2.9, 8.175, 0.316], [7.888, 2.122, 8.453], [2.437, 9.63, 8.813], [1.692, 7.232, 8.636], [5.999, 3.796, 8.115], [3.722, 1.564, 4.466], [1.533, 2.944, 5.55], [8.031, 6.359, 7.92], [2.092, 1.546, 9.722], [10.081, 9.182, 3.751], [4.068, 5.281, 8.773], [7.318, 3.514, 5.978], [3.815, 3.375, 0.072], [1.621, 3.683, 8.231], [1.143, 8.618, 6.115], [4.324, 0.784, 9.844], [0.443, 6.875, 4.478], [9.54, 2.563, 5.773], [5.287, 7.872, 4.695], [2.412, 7.21, 2.635], [1.893, 5.223, 10.074], [10.211, 2.524, 9.749], [3.453, 1.397, 1.762], [0.353, 8.836, 10.208], [6.606, 8.282, 6.958], [8.715, 8.985, 0.922], [8.308, 4.341, 9.741], [5.375, 5.967, 6.566], [8.194, 2.026, 0.678], [2.005, 5.716, 6.943], [3.882, 8.057, 6.889], [0.619, 5.25, 2.631], [10.337, 5.373, 8.361], [8.01, 2.394, 3.552], [8.89, 6.621, 2.56], [3.996, 3.739, 6.455], [4.565, 10.041, 3.26], [4.007, 5.842, 0.867], [0.35, 0.592, 5.064], [10.039, 1.135, 2.523], [4.937, 7.853, 2.069], [9.025, 4.709, 4.311], [1.879, 10.543, 3.117], [9.107, 8.082, 6.071], [5.851, 1.564, 6.676], [9.213, 6.758, 10.242], [0.547, 1.419, 7.54], [7.092, 8.946, 3.17], [8.701, 8.777, 8.67], [2.62, 5.302, 4.396], [9.324, 3.849, 1.908]], "Si": [[0.415, 1.906, 5.974], [5.282, 7.582, 6.282], [3.413, 0.606, 3.225], [1.585, 6.155, 3.545], [0.9, 2.368, 8.783], [4.888, 4.742, 7.47], [9.56, 5.191, 2.826], [3.151, 0.475, 8.716], [8.452, 3.305, 4.867], [3.474, 4.914, 10.249], [10.472, 8.217, 5.183], [9.34, 8.382, 10.152], [6.834, 2.654, 7.3], [3.564, 7.272, 1.499], [0.315, 0.137, 3.53], [1.825, 8.446, 9.732], [1.374, 5.358, 8.5], [8.94, 5.668, 9.083], [8.126, 7.906, 7.388], [8.589, 2.737, 9.804], [8.891, 2.297, 2.153], [3.498, 1.829, 0.241], [5.518, 8.716, 3.325]]}}, "structure_relaxed_by_dft": {"cubic_cell_side_angstrom": 10.565, "positions_angstrom": {"Al": [[4.243, 1.876, 6.115], [2.444, 4.395, 5.827], [2.255, 7.6, 6.966], [8.49, 8.265, 2.465]], "O": [[3.283, 1.039, 7.302], [2.868, 8.132, 0.31], [7.913, 2.128, 8.439], [2.452, 9.623, 8.833], [1.596, 7.274, 8.62], [6.028, 3.795, 8.11], [3.685, 1.558, 4.491], [1.466, 3.028, 5.556], [8.054, 6.361, 7.914], [2.086, 1.533, 9.721], [10.108, 9.202, 3.772], [4.132, 5.297, 8.801], [7.292, 3.486, 5.951], [3.774, 3.383, 0.047], [1.675, 3.691, 8.26], [1.169, 8.647, 6.108], [4.309, 0.795, 9.864], [0.441, 6.875, 4.5], [9.493, 2.485, 5.765], [5.215, 7.88, 4.696], [2.389, 7.206, 2.639], [1.907, 5.296, 10.055], [10.224, 2.565, 9.742], [3.464, 1.432, 1.777], [0.332, 8.893, 10.225], [6.621, 8.271, 6.917], [8.665, 8.959, 0.895], [8.309, 4.351, 9.739], [5.375, 5.956, 6.549], [8.205, 2.015, 0.659], [2.038, 5.739, 6.962], [3.905, 8.054, 6.934], [0.64, 5.216, 2.672], [10.341, 5.309, 8.326], [8.005, 2.377, 3.517], [8.892, 6.583, 2.547], [3.989, 3.727, 6.491], [4.563, 10.053, 3.268], [3.992, 5.813, 0.909], [0.446, 0.618, 5.049], [10.043, 1.13, 2.522], [4.907, 7.857, 2.06], [9.05, 4.662, 4.31], [1.882, 10.532, 3.076], [9.132, 8.08, 6.073], [5.847, 1.538, 6.709], [9.291, 6.762, 10.205], [0.544, 1.451, 7.537], [7.061, 8.9, 3.17], [8.687, 8.775, 8.661], [2.656, 5.353, 4.424], [9.343, 3.843, 1.889]], "Si": [[0.409, 1.927, 5.975], [5.283, 7.571, 6.279], [3.403, 0.61, 3.231], [1.585, 6.158, 3.572], [0.917, 2.388, 8.786], [4.907, 4.739, 7.479], [9.586, 5.16, 2.84], [3.15, 0.475, 8.743], [8.437, 3.266, 4.845], [3.472, 4.934, 10.244], [10.491, 8.24, 5.186], [9.337, 8.39, 10.131], [6.841, 2.643, 7.294], [3.535, 7.254, 1.506], [0.328, 0.141, 3.527], [1.789, 8.45, 9.738], [1.374, 5.369, 8.487], [8.961, 5.667, 9.068], [8.133, 7.903, 7.374], [8.6, 2.748, 9.794], [8.898, 2.3, 2.137], [3.488, 1.839, 0.251], [5.48, 8.704, 3.325]]}}, "run_times": ["a learned potential's quench at 7 K/ps in LAMMPS, 4 melts to a run, 4 runs (399 to 401 atoms): 5,359 to 5,476 s each on 4 vCPUs (AMD EPYC).", "a learned potential's quench of 6 small cells in LAMMPS (79 atoms): 321 s on 4 vCPUs (AMD EPYC).", "r²SCAN relaxation, 6 runs (79 to 82 atoms): 33 to 102 s each on 16 vCPUs (Intel Xeon).", "r²SCAN single point, 6 runs (79 to 82 atoms): 6 to 10 s each on 16 vCPUs (AMD EPYC).", "HSE06 single point, 6 runs (79 to 82 atoms): 14 to 22 s each on 16 vCPUs (AMD EPYC, Intel Xeon)."]}